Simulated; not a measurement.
{"material": "Pm-3m TbMg(100) on I-42m Cu₂CdGeTe₄(001)", "family": "metals on semiconductors and insulators", "design": {"substrate": "Cu2CdGeTe4", "film": "TbMg", "fit": 1}, "method": "One abrupt interface between two stoichiometric slabs in vacuum, at 0 K, with the film strained to the substrate. Indices are on the axes of each space group's standard setting. Each crystal was relaxed beforehand in r²SCAN+rVV10 in VASP. The learned potential PET-MAD ranked its faces and endings, and with D3 chose the arrangement, and but for magnetic metals and some other magnets set the film's thinning and inner displacements and each slab's far face, which DFT holds as they are. r²SCAN+rVV10 in our DFT code (PAW, 480 eV, dipole correction) relaxed up to 6 Å on each side of the interface, and the same atoms of each slab alone, for up to three pairs of endings. The values are those of the pair with the highest work of separation less the cost of its two cuts, which is the potential's less what the bare slabs gain in DFT. Band edges are those of the unstrained bulk crystals in HSE06, plus any spin–orbit shift from r²SCAN in VASP, lined up by the atoms' potentials in each slab's middle, and followed to the interface along any field there.", "check_against_measurements": {"summary": "The barriers were compared with published measurements on 249 pairs, whatever face was measured and with a pair's two barriers related by its measured gap, and were 0.45 eV off for electrons and 0.53 for holes (root mean square), with the largest misses on wide gaps. Their differences between two substrates under one metal beat predicting none, though for electrons only narrowly without the gaps of over 5 eV, but those between two metals on one substrate didn't: they were 0.44 eV off against 0.38, though 70% of those measured at 0.2 eV or more had the right sign. The works were compared with those of 62 pairs, mostly from liquid drops on ceramics or glass and then raised by 28% (the median by which the solid metals' calculated surface energies exceed their liquids' measured surface tensions), and were 0.76 J/m² too high on average, most of all on nitrides, SiC and diamond, and their differences were worse than predicting none (1.04 against 0.54 J/m²). The dipole is unchecked. Where two metals' barriers were calculated to differ by 0.65 eV or more, the measured difference was typically a third of that, so a ranking of metals is the calculation's, and may not hold in real contacts. The 25 electron barriers that were calculated at 0.6 eV or less, with 1.5 eV or more for holes, were 0.5 eV too low on average. About a fifth of the library was added after this comparison: most of its magnets, ordered alloys and semimetals, every crystal of over 24 atoms, and those with Pr, Nd or a noble gas. Eleven electron barriers with those metals, seven of them Cr's, were then 0.77 eV off, or 0.43 without Cr on BN, which was 2.2 eV too low. Three more were stopped unfinished.", "properties": {"electron barrier": {"bar": "missed, with an error in a change of substrate of 0.63 eV, against a bar of 0.40 and 1.31 for predicting no change", "least_change_taken_as_resolved": "0.65 eV"}, "hole barrier": {"bar": "missed, with an error in a change of substrate of 0.80 eV, against a bar of 0.40 and 1.71 for predicting no change", "least_change_taken_as_resolved": "0.8 eV"}}, "failed": {"a barrier's change between two metals on one substrate": "an error of 0.44 eV, against a bar of 0.40 and 0.38 for predicting no change", "work of separation": "an error in a change of 1.04 J/m², against a bar of 0.45 and 0.54 for predicting no change"}}, "warnings": ["Spin–orbit coupling may close or invert Cu₂CdGeTe₄'s gap, which these edges don't allow for, so they may be out by a few tenths of an eV.", "The 4f electrons of Tb are held in the core, as for a trivalent atom, by pslibrary's PAW files with an added f projector that was set by agreement with VASP.", "Nothing tests how far the two crystals would react in time, or whether this interface could be grown. Other faces, endings or oxygen contents can give very different values."], "caution": "Some of these results are doubtful; see the notes after them.", "substrate": {"formula": "Cu2CdGeTe4", "space_group": "I-42m", "lattice_lengths_A": [6.153, 6.153, 11.938], "face": "(001)", "cells_in_the_ending": 1, "outer_planes_before_relaxing": "Cu, Te₂ at 1.3 Å, CdGe at 3.0 Å (the cut goes through a plane of Cu₂, and leaves it partly filled, with Cu)", "on_the_relaxed_bare_face": "each element's outermost atom lies at a depth of 0.0 Å for Cu, 0.0 Å for Te, 1.7 Å for Cd and 1.8 Å for Ge", "hse06_gap_eV": 0.53, "r2scan_rvv10_gap_without_spin_orbit_coupling_eV": 0.16, "spin_orbit_coupling_included": true, "bare_ionisation_energy_eV": 4.85, "bare_electron_affinity_eV": 4.33}, "film": {"formula": "TbMg", "space_group": "Pm-3m", "lattice_lengths_A": [3.788, 3.788, 3.788], "face": "(100)", "cells_in_the_ending": 1, "outer_planes_before_relaxing": "Tb, Mg at 1.9 Å", "on_the_relaxed_bare_face": "each element's outermost atom lies at a depth of 0.0 Å for Tb and 1.7 Å for Mg", "note": "The lattice lengths are the unstrained crystal's, and the bare levels the strained film's.", "bare_work_function_eV": 2.93}, "fit": "5 cells of TbMg(100) on 2 of Cu₂CdGeTe₄(001), with [02-1] along [110], in 75.7 Å² and 104 atoms; the film is strained by +2.7% and +2.7% in the plane and −3.0% along its normal", "values": {"electron_barrier_eV": 0.45, "hole_barrier_eV": 0.07, "work_of_separation_J_per_m2": 2.93, "shortest_distance_across_A": 2.73, "interface_dipole_eV": -1.85}, "standard_errors": {"electron_barrier_eV": 0.2, "hole_barrier_eV": 0.2, "interface_dipole_eV": 0.2}, "definitions": {"electron_barrier_eV": "The substrate's conduction edge less the Fermi level.", "hole_barrier_eV": "The Fermi level less the substrate's valence edge.", "work_of_separation_J_per_m2": "The energy to part the interface into two relaxed slabs, with the film still strained.", "shortest_distance_across_A": "The shortest distance between an atom of the substrate and one of the film.", "interface_dipole_eV": "How far joining raises the film's levels against the substrate's, from where a common vacuum level puts them.", "standard_errors": "Rough allowances for tied endings, a field in a slab, charge in r²SCAN's bands or a semimetal's gap on the k-mesh. They aren't statistical, and leave out the method's own error."}, "search": ["the learned potential PET-MAD, with D3's dispersion, relaxed 32 placings of 2 pairs of endings, and has a work of separation of 2.96 J/m² for this one", "Cu₂CdGeTe₄ ends, before relaxing and in one cell of its face, in Cu, Te₂ at 1.3 Å, CdGe at 3.0 Å (the cut goes through a plane of Cu₂, and leaves it partly filled, with Cu)", "TbMg ends, before relaxing and in one cell of its face, in Tb, Mg at 1.9 Å", "the potential has no spin, and was given Y in place of Tb"], "other_endings": ["in the same DFT with TbMg ending in Mg, Tb at 1.9 Å, which ranks 1.28 J/m² behind: electron barrier 0.40 eV, hole barrier 0.12 eV, dipole −1.10 eV and work of separation 1.65 J/m², with a bare work function of 3.63 eV for TbMg and Mg–Cu nearest across (its joined cell's furthest atom, of Te, moved 2.44 Å; less sure, for charge in r²SCAN's own bands, a rearranged joined cell, a rearranged bare slab and the start of a reaction or of mixing)"], "bonding": "shortest distance across 2.73 Å (Tb–Cu, the film's atom first); contacts within 1.17 times their covalent radii and 0.7 Å of both atoms' shortest: Tb–Cu 10.6 per nm² at 2.73–3.11 Å, Tb–Te 18.5 per nm² at 2.97–3.06 Å, Mg–Cu 2.6 per nm² at 2.98 Å, Mg–Te 4.0 per nm² at 3.00–3.10 Å, Tb–Ge 2.6 per nm² at 3.21–3.22 Å", "structure": {"cell_A": [[6.153, 6.153, 0.0], [-6.153, 6.153, 0.0], [0.0, 0.0, 50.4]], "symbols": "Cu Te Te Cd Ge Te Te Cu Cu Te Te Cd Ge Te Te Cu Cu Te Te Cd Ge Te Te Cu Cu Te Te Cd Ge Te Te Cu Cu Te Te Cd Ge Te Te Cu Cu Te Te Cd Ge Te Te Cu Cu Te Te Cd Ge Te Te Cu Cu Te Te Cd Ge Te Te Cu Mg Tb Mg Tb Mg Tb Mg Tb Mg Tb Mg Tb Mg Tb Mg Tb Mg Tb Mg Tb Mg Tb Mg Tb Mg Tb Mg Tb Mg Tb Mg Tb Mg Tb Mg Tb Mg Tb Mg Tb", "substrate_atoms": 64, "positions_from_the_learned_potential_A": [[-3.07, 6.18, 7.25], [1.26, 4.59, 7.29], [-1.23, 7.74, 7.29], [-3.08, 9.22, 8.86], [6.15, 6.15, 8.98], [4.67, 4.69, 10.59], [-4.68, 7.61, 10.59], [0.0, 3.08, 11.92], [-3.08, 6.15, 11.92], [-1.63, 7.78, 13.26], [1.63, 4.53, 13.26], [0.0, 0.0, 14.91], [3.08, 3.08, 14.91], [1.63, 1.63, 16.55], [4.53, 4.53, 16.55], [-3.08, 6.15, 17.89], [0.0, 3.08, 17.89], [1.45, 4.7, 19.23], [-1.45, 7.6, 19.23], [3.08, 3.08, 20.88], [0.0, 0.0, 20.88], [4.7, 4.7, 22.52], [1.45, 1.45, 22.52], [0.0, 3.08, 23.86], [-3.08, 6.15, 23.86], [-1.62, 7.75, 25.22], [1.74, 4.47, 25.22], [5.21, 5.26, 26.29], [-2.7, 9.44, 26.98], [-0.65, 7.2, 29.0], [0.66, 11.23, 29.0], [-2.09, 3.68, 29.02], [3.08, 6.18, 7.25], [1.26, 10.75, 7.29], [-1.23, 1.58, 7.29], [3.07, 9.22, 8.86], [-0.0, 6.15, 8.98], [-1.48, 4.69, 10.59], [1.47, 7.61, 10.59], [0.0, 9.23, 11.92], [3.08, 6.15, 11.92], [-1.63, 1.63, 13.26], [-4.53, 4.53, 13.26], [0.0, 6.15, 14.91], [-3.08, 3.08, 14.91], [1.63, 7.78, 16.55], [-1.63, 4.53, 16.55], [3.08, 6.15, 17.89], [0.0, 9.23, 17.89], [-4.7, 4.7, 19.23], [-1.45, 1.45, 19.23], [-3.08, 3.08, 20.88], [0.0, 6.15, 20.88], [-1.45, 4.7, 22.52], [1.45, 7.6, 22.52], [0.0, 9.23, 23.86], [3.08, 6.15, 23.86], [4.42, 7.82, 25.21], [-4.52, 4.55, 25.22], [0.95, 7.04, 26.29], [2.72, 9.01, 26.98], [3.08, 6.15, 29.11], [0.0, 3.05, 27.82], [2.1, 2.45, 29.03], [3.08, 6.13, 43.15], [1.85, 8.6, 41.28], [3.08, 6.14, 39.42], [1.85, 8.6, 37.61], [3.08, 6.14, 35.77], [1.86, 8.6, 33.93], [3.08, 6.13, 32.11], [1.82, 8.66, 30.01], [0.62, 11.06, 43.15], [-0.61, 1.21, 41.28], [0.62, 11.06, 39.42], [-0.61, 1.22, 37.61], [0.62, 11.06, 35.77], [-0.58, 1.25, 33.91], [0.58, 11.02, 32.12], [-0.57, 1.34, 30.23], [1.85, 2.44, 43.15], [0.62, 4.91, 41.28], [1.85, 2.45, 39.42], [0.62, 4.91, 37.61], [1.85, 2.45, 35.77], [0.58, 4.87, 33.91], [1.97, 2.46, 32.01], [0.59, 4.78, 30.21], [-0.61, 7.36, 43.15], [-1.84, 9.83, 41.28], [-0.61, 7.37, 39.42], [-1.84, 9.83, 37.61], [-0.61, 7.37, 35.77], [-1.85, 9.83, 33.94], [-0.56, 7.41, 32.11], [-1.81, 9.78, 30.01], [-1.84, 3.67, 43.15], [-3.07, 6.14, 41.28], [-1.84, 3.68, 39.42], [-3.07, 6.14, 37.61], [-1.84, 3.68, 35.77], [-3.08, 6.14, 33.95], [-1.96, 3.67, 32.01], [-3.07, 6.14, 30.3]], "relaxed_positions_A": [[-3.07, 6.18, 7.25], [1.26, 4.59, 7.29], [-1.23, 7.74, 7.29], [-3.08, 9.22, 8.86], [6.15, 6.15, 8.98], [4.67, 4.69, 10.59], [-4.68, 7.61, 10.59], [0.0, 3.08, 11.92], [-3.08, 6.15, 11.92], [-1.63, 7.78, 13.26], [1.63, 4.53, 13.26], [0.0, 0.0, 14.91], [3.08, 3.08, 14.91], [1.63, 1.63, 16.55], [4.53, 4.53, 16.55], [-3.08, 6.15, 17.89], [0.0, 3.08, 17.89], [1.45, 4.7, 19.23], [-1.45, 7.6, 19.23], [3.08, 3.08, 20.88], [0.0, 0.0, 20.88], [4.7, 4.7, 22.52], [1.45, 1.45, 22.52], [0.0, 3.08, 23.86], [-3.08, 6.15, 23.86], [-1.65, 7.77, 25.25], [1.74, 4.48, 25.23], [5.22, 5.25, 26.26], [-2.71, 9.47, 27.03], [-0.65, 7.21, 29.05], [0.66, 11.23, 29.05], [-2.08, 3.69, 29.08], [3.08, 6.18, 7.25], [1.26, 10.75, 7.29], [-1.23, 1.58, 7.29], [3.07, 9.22, 8.86], [-0.0, 6.15, 8.98], [-1.48, 4.69, 10.59], [1.47, 7.61, 10.59], [0.0, 9.23, 11.92], [3.08, 6.15, 11.92], [-1.63, 1.63, 13.26], [-4.53, 4.53, 13.26], [0.0, 6.15, 14.91], [-3.08, 3.08, 14.91], [1.63, 7.78, 16.55], [-1.63, 4.53, 16.55], [3.08, 6.15, 17.89], [0.0, 9.23, 17.89], [-4.7, 4.7, 19.23], [-1.45, 1.45, 19.23], [-3.08, 3.08, 20.88], [0.0, 6.15, 20.88], [-1.45, 4.7, 22.52], [1.45, 7.6, 22.52], [0.0, 9.23, 23.86], [3.08, 6.15, 23.86], [4.41, 7.82, 25.23], [-4.49, 4.54, 25.25], [0.94, 7.05, 26.26], [2.72, 8.98, 27.03], [3.08, 6.14, 29.13], [0.0, 3.06, 27.83], [2.09, 2.45, 29.08], [3.08, 6.14, 43.15], [1.85, 8.6, 41.27], [3.08, 6.14, 39.41], [1.85, 8.6, 37.6], [3.08, 6.14, 35.76], [1.86, 8.61, 33.92], [3.08, 6.14, 32.13], [1.83, 8.66, 30.1], [0.62, 11.06, 43.15], [-0.61, 1.22, 41.27], [0.62, 11.06, 39.41], [-0.61, 1.22, 37.6], [0.62, 11.06, 35.76], [-0.57, 1.27, 33.92], [0.57, 11.06, 32.14], [-0.59, 1.37, 30.26], [1.85, 2.45, 43.15], [0.62, 4.91, 41.27], [1.85, 2.45, 39.41], [0.62, 4.91, 37.6], [1.85, 2.45, 35.76], [0.58, 4.86, 33.92], [1.94, 2.44, 32.06], [0.6, 4.76, 30.26], [-0.61, 7.37, 43.15], [-1.84, 9.83, 41.27], [-0.61, 7.37, 39.41], [-1.84, 9.83, 37.6], [-0.61, 7.37, 35.76], [-1.85, 9.83, 33.92], [-0.56, 7.38, 32.14], [-1.83, 9.78, 30.11], [-1.84, 3.68, 43.15], [-3.07, 6.14, 41.27], [-1.84, 3.68, 39.41], [-3.07, 6.14, 37.6], [-1.84, 3.68, 35.76], [-3.07, 6.14, 33.97], [-1.93, 3.69, 32.06], [-3.07, 6.14, 30.4]], "largest_force_eV_per_A": 0.02}, "notes_on_the_results": {"known_limit": "Against measurements of liquid metals on crystals with a gap, this method's works of separation did worse than predicting no change. They are those of ideal, clean faces, and can be many times the measured ones, above all on diamond, SiC and nitrides. Where our DFT code holds a lanthanide's 4f shell in the core, it uses pslibrary's PAW files with an added f projector. That projector was set by agreement with VASP, so a repeat in VASP isn't wholly independent. Our DFT code often warns that a k-mesh, which is shifted off Γ, lacks the crystal's symmetry. For 107 bulk crystals with that warning, the HSE06 gaps were within 0.1 eV of VASP's. Its effect on the slabs is untested. ", "warnings": ["Cu₂CdGeTe₄'s bare levels, and so the dipole, are those of its partly filled plane, and may be far from a real surface's. So may the line-up, where the crystals hardly bond.", "The Fermi level has reached r²SCAN's own valence band, whose carriers hold it back, so the barriers are less sure. The edges are read just behind the relaxed atoms.", "The joined cell has rearranged, moving an atom of Cu in Cu₂CdGeTe₄ by 4.2 Å, and another search could end elsewhere.", "The crystals have begun to react or mix, and the values include that. These atoms have lost at least half of their shortest bonds to their own crystal, and are bonded to the other: 2 Ge of Cu₂CdGeTe₄ (from Te to Tb), 2 Te of Cu₂CdGeTe₄ (from Ge to Tb), 1 Te of Cu₂CdGeTe₄ (from Cu to Tb) and 2 Cu of Cu₂CdGeTe₄ (from Te to Tb).", "Alone, the slab of Cu₂CdGeTe₄ has rearranged, moving an atom of Cu by 1.3 Å. Its bare levels are that slab's, and the work is measured against it."]}, "run_times": ["structure search with the learned potential PET-MAD and D3 (104 atoms): 240 s on 16 vCPUs (AMD EPYC).", "r²SCAN+rVV10 potentials and edges of a bulk crystal in our DFT code (8 atoms): 7 s on 16 vCPUs (AMD EPYC).", "HSE06 band edges of a bulk crystal in our DFT code (8 atoms): 37 s on 16 vCPUs (AMD EPYC).", "r²SCAN+rVV10 relaxation of a slab in our DFT code, 5 runs (40 to 104 atoms): 54 to 527 s each on 16 vCPUs (Intel Xeon).", "r²SCAN+rVV10 single point of a slab in our DFT code, 4 runs (40 to 104 atoms): 91 to 592 s each on 16 vCPUs (Intel Xeon).", "r²SCAN+rVV10 single point of a slab in our DFT code (40 atoms): 100 s on 16 vCPUs (Intel Xeon)."]}